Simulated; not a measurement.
{"formula": "K2PdTe3O12", "space_group": "R-3m", "property": "Bader charges", "method": {"name": "r²SCAN, with Bader's analysis of the density", "program": "our DFT code", "known_error": "In our tests on over 100 crystals, our DFT code's and VASP's mean charges of an element differed by 0.01 e in the median, and by about 0.3 e at most, in perchlorates, where our DFT code's match a calculation with all the electrons."}, "notes": ["Sites are numbered by element in the order of the structure's list, and are given only where an element's atoms differ by 0.05 e or more.", "A Bader charge is not an oxidation state: in a salt it's usually smaller, and in an alloy it also counts how the atoms share the space.", "Our own script averages the atoms' charges, and gives any maximum of the density on a bond between two like atoms of a non-metal or metalloid to those atoms.", "The values leave out spin–orbit coupling.", "The remaining notes are on the crystal's structure and ground state.", "In our tests on compounds of Rh, Ir, Pd, Pt or Au with oxygen or a halogen, the gap in r²SCAN was typically 30 to 50% narrower than HSE06's, which may itself be too wide."], "structure": {"cell": {"a": 7.202, "c": 17.04}, "sites": [["K", "6c", 0, 0, 0.3709], ["Pd", "3a", 0, 0, 0], ["Te", "9d", 0.5, 0, 0.5], ["O", "18h", 0.1314, 0.8686, 0.1902], ["O", "18h", 0.1379, 0.8621, 0.942]], "relaxed_in": "r²SCAN", "starting_structure": "a guess, made by putting other elements into another crystal's structure, and relaxing or resizing it with learned potentials"}, "values": {"mean_charges_e": {"K": 0.92, "Pd": 1.62, "Te": 3.47, "O": -1.15}, "charges_of_unlike_sites_e": {"O1": -1.25, "O2": -1.06}, "mean_basin_volumes_Å3": {"K": 22.3, "Pd": 10.9, "Te": 8.5, "O": 14.5}}, "ground_state": {"method": "r²SCAN", "program": "our DFT code", "energy_above_hull_meV_per_atom": 0, "magnetic_order": "none"}, "run_times": {"this_property": ["Our DFT code, r²SCAN single point with Bader charges (18 atoms, 175 k-points): 21 s on 4 vCPUs (AMD EPYC)."]}}